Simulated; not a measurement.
{"material": "Pnma SrSnO₃(010) on P4mm BaTiO₃(100)", "family": "junctions of semiconductors and insulators", "design": {"substrate": "BaTiO3", "film": "SrSnO3", "fit": 1}, "method": "One abrupt interface between two stoichiometric slabs in vacuum, at 0 K, with the film strained to the substrate. Indices are on the axes of each space group's standard setting. Each crystal was relaxed beforehand in r²SCAN+rVV10 in VASP. The learned potential PET-MAD ranked its faces and endings, and with D3 chose the arrangement, and but for magnetic metals and some other magnets set the film's thinning and inner displacements and each slab's far face, which DFT holds as they are. r²SCAN+rVV10 in our DFT code (PAW, 480 eV, dipole correction) relaxed up to 6 Å on each side of the interface, and the same atoms of each slab alone, for up to three pairs of endings. The values are those of the pair with the highest work of separation less the cost of its two cuts, which is the potential's less what the bare slabs gain in DFT. Band edges are those of the unstrained bulk crystals in HSE06, plus any spin–orbit shift from r²SCAN in VASP, lined up by the atoms' potentials in each slab's middle, and followed to the interface along any field there.", "check_against_measurements": {"summary": "The valence offsets were compared with published measurements on 103 pairs, whatever face was measured, and the conduction offsets on 40, many of them derived from measured gaps. They were 0.91 and 0.93 eV off (root mean square). Half of the valence offsets were within 0.38 eV, but 19 missed by over 1 eV, and the worst by 3.9 eV. Sorted afterwards, those with a face that is said to be made neutral by a partly filled plane, or with a warning of a field, did no better than predicting no change, and those with a gap of over 6 eV were about 1.2 eV off. The work and the dipole are unchecked. About a fifth of the library was added after this comparison: most of its magnets, ordered alloys and semimetals, every crystal of over 24 atoms, and those with Pr, Nd or a noble gas.", "properties": {"valence offset": {"bar": "missed, with a mean error in a change of 0.92 eV, against a bar of 0.35 and 1.76 for predicting no change", "least_change_taken_as_resolved": "0.95 eV"}, "conduction offset": {"bar": "missed, with a mean error in a change of 0.70 eV, against a bar of 0.35 and 1.42 for predicting no change", "least_change_taken_as_resolved": "0.95 eV"}}}, "warnings": ["Nothing tests how far the two crystals would react in time, or whether this interface could be grown. Other faces, endings or oxygen contents can give very different values."], "substrate": {"formula": "BaTiO3", "space_group": "P4mm", "lattice_lengths_A": [3.976, 3.976, 4.038], "face": "(100)", "cells_in_the_ending": 1, "outer_planes_before_relaxing": "TiO₂, BaO at 2.0 Å", "on_the_relaxed_bare_face": "each element's outermost atom lies at a depth of 0.0 Å for O, 0.1 Å for Ti and 1.9 Å for Ba", "hse06_gap_eV": 3.28, "r2scan_rvv10_gap_without_spin_orbit_coupling_eV": 2.21, "spin_orbit_coupling_included": true, "bare_ionisation_energy_eV": 7.46, "bare_electron_affinity_eV": 4.17}, "film": {"formula": "SrSnO3", "space_group": "Pnma", "lattice_lengths_A": [5.719, 8.081, 5.718], "face": "(010)", "cells_in_the_ending": 1, "outer_planes_before_relaxing": "Sr₂O₂, Sn₂O₂ at 1.9 Å, O₂ at 2.3 Å", "on_the_relaxed_bare_face": "each element's outermost atom lies at a depth of 0.0 Å for O, 0.2 Å for Sr and 2.0 Å for Sn", "note": "The lattice lengths are the unstrained crystal's, and the bare levels the strained film's.", "hse06_gap_eV": 3.57, "r2scan_rvv10_gap_without_spin_orbit_coupling_eV": 2.65, "spin_orbit_coupling_included": true, "bare_ionisation_energy_eV": 5.25, "bare_electron_affinity_eV": 1.68}, "fit": "1 cell of SrSnO₃(010) on 2 of BaTiO₃(100), with [001] along [011], in 32.1 Å² and 100 atoms; the film is strained by −0.1% and −1.7% in the plane and +0.8% along its normal", "values": {"valence_offset_eV": -0.49, "conduction_offset_eV": -0.2, "work_of_separation_J_per_m2": 3.0, "shortest_distance_across_A": 1.93, "interface_dipole_eV": -2.69, "alignment": "staggered (type II), with the lower conduction edge in SrSnO₃ and the higher valence edge in BaTiO₃"}, "standard_errors": {}, "definitions": {"valence_offset_eV": "The film's valence edge less the substrate's.", "conduction_offset_eV": "The film's conduction edge less the substrate's.", "work_of_separation_J_per_m2": "The energy to part the interface into two relaxed slabs, with the film still strained.", "shortest_distance_across_A": "The shortest distance between an atom of the substrate and one of the film.", "interface_dipole_eV": "How far joining raises the film's levels against the substrate's, from where a common vacuum level puts them."}, "search": ["the learned potential PET-MAD, with D3's dispersion, relaxed 64 placings of 4 pairs of endings, and has a work of separation of 3.07 J/m² for this one", "BaTiO₃ ends, before relaxing and in one cell of its face, in TiO₂, BaO at 2.0 Å", "SrSnO₃ ends, before relaxing and in one cell of its face, in Sr₂O₂, Sn₂O₂ at 1.9 Å, O₂ at 2.3 Å"], "other_endings": ["in the same DFT with BaTiO₃ ending in BaO, TiO₂ at 2.0 Å and SrSnO₃ ending in Sn₂O₂, O₂ at 0.6 Å, Sr₂O₂ at 2.3 Å, which ranks 0.40 J/m² behind: valence offset −0.27 eV, conduction offset +0.02 eV, dipole +3.00 eV and work of separation 2.59 J/m², with a bare ionisation energy of 3.83 eV for BaTiO₃, a bare ionisation energy of 7.10 eV for SrSnO₃ and Sn–O nearest across (its joined cell's furthest atom, of O, moved 0.19 Å)", "in the same DFT with SrSnO₃ ending in Sn₂O₂, O₂ at 0.6 Å, Sr₂O₂ at 2.3 Å, which ranks 0.68 J/m² behind: valence offset +0.18 eV, conduction offset +0.47 eV, dipole −0.17 eV and work of separation 2.32 J/m², with a bare ionisation energy of 7.10 eV for SrSnO₃ and O–Ti nearest across (its joined cell's furthest atom, of O, moved 0.63 Å)"], "bonding": "shortest distance across 1.93 Å (O–Ti, the film's atom first); contacts within 1.17 times their covalent radii and 0.7 Å of both atoms' shortest: O–Ti 6.2 per nm² at 1.93 Å, Sr–O 24.9 per nm² at 2.62–2.86 Å", "structure": {"cell_A": [[3.976, 4.038, 0.0], [-3.976, 4.038, 0.0], [0.0, 0.0, 51.84]], "symbols": "Ba O Ti O O Ba O Ti O O Ba O Ti O O Ba O Ti O O Ba O Ti O O Ba O Ti O O Ba O Ti O O Ba O Ti O O Ba O Ti O O Ba O Ti O O O O Sn Sn O O Sr Sr O O O O Sn Sn O O Sr Sr O O O O Sn Sn O O Sr Sr O O O O Sn Sn O O Sr Sr O O O O Sn Sn O O Sr Sr O O", "substrate_atoms": 50, "positions_from_the_learned_potential_A": [[0.01, 0.02, 6.79], [-2.0, 6.01, 6.74], [2.0, 2.07, 8.63], [1.99, 3.97, 8.64], [-0.01, 1.98, 8.65], [0.0, 0.01, 10.69], [-1.99, 6.01, 10.68], [1.99, 2.09, 12.65], [1.99, 3.95, 12.65], [-0.0, 1.97, 12.65], [-0.0, 0.01, 14.64], [-1.99, 6.01, 14.64], [1.99, 2.09, 16.63], [1.99, 3.95, 16.63], [-0.0, 1.97, 16.63], [-0.0, 0.01, 18.62], [-1.99, 6.01, 18.62], [1.92, 2.1, 20.62], [2.0, 3.95, 20.59], [0.05, 1.97, 20.62], [3.94, 4.05, 22.59], [-1.94, 6.03, 22.58], [1.89, 2.08, 24.6], [2.0, 3.94, 24.67], [0.04, 1.98, 24.51], [0.01, 4.06, 6.79], [1.98, 6.01, 6.74], [-1.97, 2.07, 8.63], [-1.99, 3.97, 8.64], [-0.01, 6.02, 8.65], [0.0, 4.05, 10.69], [1.99, 6.01, 10.68], [-1.99, 2.09, 12.65], [-1.99, 3.95, 12.65], [-0.0, 6.01, 12.65], [-0.0, 4.05, 14.64], [1.99, 6.01, 14.64], [-1.99, 2.09, 16.63], [-1.99, 3.95, 16.63], [-0.0, 6.01, 16.63], [-0.0, 4.05, 18.62], [1.99, 6.01, 18.62], [-2.06, 2.09, 20.62], [-1.97, 3.95, 20.61], [0.04, 6.01, 20.59], [-0.02, 4.06, 22.6], [1.98, 5.99, 22.58], [-2.05, 2.12, 24.6], [-1.99, 3.96, 24.53], [0.05, 6.01, 24.68], [0.01, 1.61, 45.1], [-1.64, 4.01, 44.96], [-1.94, 2.02, 44.77], [-2.02, 6.0, 44.77], [0.02, 6.22, 44.58], [1.81, 3.99, 44.56], [-0.05, 4.13, 42.81], [3.88, 4.06, 42.84], [-2.19, 5.75, 42.76], [-1.66, 2.16, 42.76], [1.72, 3.99, 41.0], [0.03, 6.32, 41.04], [-1.96, 6.02, 40.73], [2.02, 6.01, 40.73], [-1.67, 3.99, 40.47], [0.03, 1.68, 40.45], [0.12, 3.86, 38.71], [-3.82, 3.91, 38.7], [2.23, 2.27, 38.7], [1.71, 5.8, 38.7], [0.03, 1.68, 36.96], [-1.68, 3.99, 36.94], [2.02, 6.01, 36.67], [-1.96, 6.01, 36.67], [0.03, 6.3, 36.38], [1.74, 3.99, 36.4], [-0.06, 4.12, 34.63], [3.88, 4.07, 34.63], [-2.18, 5.71, 34.63], [-1.65, 2.18, 34.63], [1.73, 3.99, 32.86], [0.03, 6.31, 32.88], [-1.96, 6.01, 32.59], [2.02, 6.01, 32.59], [-1.67, 3.99, 32.33], [0.03, 1.68, 32.3], [0.11, 3.86, 30.57], [-3.82, 3.91, 30.57], [-1.75, 6.29, 30.56], [1.71, 5.82, 30.56], [0.03, 1.62, 28.74], [-1.62, 3.99, 28.71], [2.01, 6.0, 28.54], [-1.95, 6.02, 28.54], [0.03, 6.36, 28.27], [1.67, 3.99, 28.3], [-0.06, 4.09, 26.47], [3.92, 4.09, 26.47], [-2.09, 5.83, 26.48], [-1.77, 2.07, 26.48]], "relaxed_positions_A": [[0.01, 0.02, 6.79], [-2.0, 6.01, 6.74], [2.0, 2.07, 8.63], [1.99, 3.97, 8.64], [-0.01, 1.98, 8.65], [0.0, 0.01, 10.69], [-1.99, 6.01, 10.68], [1.99, 2.09, 12.65], [1.99, 3.95, 12.65], [0.0, 1.97, 12.65], [0.0, 0.01, 14.64], [-1.99, 6.01, 14.64], [1.99, 2.09, 16.63], [1.99, 3.95, 16.63], [0.0, 1.97, 16.63], [0.0, 0.01, 18.62], [-1.99, 6.01, 18.62], [1.93, 2.1, 20.6], [2.0, 3.95, 20.59], [0.04, 1.97, 20.62], [3.95, 4.05, 22.59], [-1.94, 6.03, 22.59], [1.9, 2.08, 24.58], [2.0, 3.94, 24.67], [0.04, 1.98, 24.51], [0.01, 4.06, 6.79], [1.98, 6.01, 6.74], [-1.97, 2.07, 8.63], [-1.99, 3.97, 8.64], [-0.01, 6.02, 8.65], [0.0, 4.05, 10.69], [1.99, 6.01, 10.68], [-1.99, 2.09, 12.65], [-1.99, 3.95, 12.65], [0.0, 6.01, 12.65], [0.0, 4.05, 14.64], [1.99, 6.01, 14.64], [-1.99, 2.09, 16.63], [-1.99, 3.95, 16.63], [0.0, 6.01, 16.63], [0.0, 4.05, 18.62], [1.99, 6.01, 18.62], [-2.05, 2.09, 20.6], [-1.98, 3.95, 20.61], [0.04, 6.01, 20.59], [-0.02, 4.06, 22.59], [1.98, 5.99, 22.59], [-2.04, 2.11, 24.58], [-1.99, 3.96, 24.53], [0.05, 6.01, 24.68], [0.01, 1.61, 45.1], [-1.64, 4.0, 44.96], [-1.94, 2.01, 44.76], [-2.02, 5.99, 44.77], [0.02, 6.21, 44.57], [1.81, 3.99, 44.56], [-0.05, 4.12, 42.81], [3.88, 4.05, 42.83], [-2.19, 5.74, 42.76], [-1.66, 2.16, 42.76], [1.72, 3.99, 40.99], [0.03, 6.31, 41.04], [-1.96, 6.01, 40.73], [2.02, 6.0, 40.73], [-1.68, 3.99, 40.47], [0.03, 1.67, 40.45], [0.11, 3.86, 38.7], [-3.82, 3.91, 38.7], [2.23, 2.27, 38.7], [1.71, 5.8, 38.7], [0.03, 1.67, 36.95], [-1.68, 3.99, 36.93], [2.02, 6.01, 36.66], [-1.96, 6.01, 36.66], [0.03, 6.3, 36.38], [1.73, 3.99, 36.4], [-0.06, 4.12, 34.63], [3.88, 4.07, 34.63], [-2.18, 5.71, 34.63], [-1.65, 2.18, 34.63], [1.73, 3.99, 32.86], [0.03, 6.3, 32.88], [-1.96, 6.01, 32.59], [2.02, 6.01, 32.59], [-1.68, 3.99, 32.32], [0.03, 1.67, 32.3], [0.11, 3.86, 30.55], [-3.82, 3.9, 30.55], [-1.75, 6.28, 30.56], [1.72, 5.82, 30.56], [0.03, 1.62, 28.75], [-1.63, 3.99, 28.72], [2.01, 5.99, 28.53], [-1.95, 6.02, 28.53], [0.03, 6.37, 28.28], [1.66, 3.99, 28.32], [-0.05, 4.08, 26.45], [3.93, 4.08, 26.45], [-2.09, 5.83, 26.49], [-1.77, 2.07, 26.49]], "largest_force_eV_per_A": 0.036}, "run_times": ["structure search with the learned potential PET-MAD and D3 (100 atoms): 255 s on 16 vCPUs (Intel Xeon).", "r²SCAN+rVV10 potentials and edges of a bulk crystal in our DFT code, 2 runs (5 to 20 atoms): 7 to 15 s each on 16 vCPUs (AMD EPYC, Intel Xeon).", "HSE06 band edges of a bulk crystal in our DFT code (5 atoms): 14 s on 16 vCPUs (Intel Xeon).", "HSE06 band edges of a bulk crystal in our DFT code (20 atoms): 12 s on 60 vCPUs (AMD EPYC).", "r²SCAN+rVV10 relaxation of a slab in our DFT code, 7 runs (50 to 100 atoms): 43 to 585 s each on 16 vCPUs (AMD EPYC, Intel Xeon).", "r²SCAN+rVV10 single point of a slab in our DFT code, 7 runs (50 to 100 atoms): 22 to 111 s each on 16 vCPUs (AMD EPYC, Intel Xeon)."]}